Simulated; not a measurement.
{"property": "nucleation of a metal on a surface: a small cluster, flat against heaped", "metal": "Fe", "atoms": 6, "substrate": "bare wurtzite ZnO(10-10)", "series": ["Fe clusters on bare wurtzite ZnO(10-10), by the number of atoms", "Clusters of 6 atoms on bare wurtzite ZnO(10-10), by the metal", "Clusters of 6 Fe atoms, by the substrate"], "slab": "The slab was cut from the bulk crystal, with 4 bilayers, of which the lowest 2 are held. Its back is bare and relaxed. Its cell has 128 atoms.", "method": "Plane-wave PAW DFT, with a dipole correction, a 2×2 k-mesh shifted off Γ and 0.03 eV of Gaussian smearing, from which the energies are extrapolated to none. r²SCAN+rVV10 (cutoff 570 eV) chose the structures. PBEsol (510 eV) and rev-vdW-DF2 (510 eV) relaxed those again wherever they give a value, with no wider search. All are on r²SCAN+rVV10's lattice. HSE06+D3(BJ) (510 eV) gives single points on r²SCAN+rVV10's structures. In the DFT code each final energy had a search for lower electronic states with collinear spins, which doesn't try every magnetic order. There is no spin–orbit, zero-point or thermal term, and no vibrations were calculated. The free atom is in each method's lowest state, which needn't be the real atom's.", "search": "The learned potentials PET-MAD-S v1.6.0 and PET-OMat-S v1.0.0 (with D3) and a third one relaxed 530 random, grown and altered starts, and any that split or came within 4.3 Å of its periodic image was dropped. r²SCAN+rVV10 at 450 eV on a 1×1 k-mesh shifted off Γ began to relax 25 of their low structures, and went on with 9, of which 4 had the full settings. A potential also chose some of the relaxations' steps, but every structure here ends on DFT's own forces (at most 0.06 eV/Å, or 0.08 in the other relaxed methods). In PBEsol and rev-vdW-DF2 the lone adatom is a lower one, at another site or spin than the one that is printed, from a separate search for its diffusion in the same cell. The clusters had no such search, so that is left out of the agreement on the binding's sign.", "definitions": "A cluster is heaped if an atom sits on top of others, or stands over 1.2 Å above one and clearly further from the slab, so an upright one counts. Any other is called flat, and can be tilted, puckered or even three-dimensional. Either may be a saddle. One under which a bond of the slab has parted counts apart, as reacted. Reactions, alloying and defects weren't searched for. But for their difference, the energies are of the lower of flat and heaped, and a positive binding is a gain.", "known_errors": "This method missed our own marks against measurements. In r²SCAN+rVV10, dimers' binding on metals had a median error of 47% (0.09 eV; always guessing the measured median gives 34%), too strong in 6 of 14, with the right sign in 10 of 11 changes over 0.1 eV. Lone atoms' binding, nearly all on metals, had a median error of 26% (0.53 eV; always guessing the measured median gives 15%), too strong in 21 of 26, with the right sign in 48 of 62 changes over 0.1 eV. Whether the flat cluster of six is the lower gave the observed wetting in 50 of 59 pairs, and wrongly said 'wets' in 9 and 'does not wet' in 0, while guessing that metals alone are wetted gets 50. No nitride, silica or passivated face was among these. A search of twice the effort from another seed, on 25 random pairs of this sort, ended over 0.1 eV lower for 8 of 129 structures and as much higher for 1 (by at most 1.2 eV, or 11% of that one's binding against free atoms). It found 6 forms that the first hadn't, and missed 3. With a denser mesh (and a metal one layer thicker) or a wider sheet, the binding per atom of 12 clusters of four against free atoms moved by at most 0.09 eV (2%). Heaped less flat moved by at most 0.11 eV (10% of its mean size), but for one case whose new search missed the lowest heap, by 2.0 eV.", "doubts": ["Some of these results are doubtful; see the notes after them."], "note": "Its flat form's atoms differ in height by 1.0 Å, so that form isn't a level layer.", "energies_eV": {"heaped less flat, for the whole cluster (positive if flat is lower)": {"r²SCAN+rVV10": -0.05, "PBEsol": 0.08, "rev-vdW-DF2": 0.12, "HSE06+D3(BJ)": 0.15}, "binding per atom, against lone adatoms": {"r²SCAN+rVV10": 0.74, "PBEsol": 0.91, "rev-vdW-DF2": 0.87, "HSE06+D3(BJ)": 0.28}, "binding of the last atom, against a lone adatom": {"r²SCAN+rVV10": 0.94, "PBEsol": 0.99, "rev-vdW-DF2": 0.99}, "energy per atom over the bulk metal": {"r²SCAN+rVV10": 1.52, "PBEsol": 1.73, "rev-vdW-DF2": 1.53}, "binding per atom, against free atoms": {"r²SCAN+rVV10": 3.37, "PBEsol": 3.93, "rev-vdW-DF2": 3.5, "HSE06+D3(BJ)": 2.54}, "binding against two clusters, of 4 and 2 atoms": {"r²SCAN+rVV10": 1.53, "PBEsol": 2.05, "rev-vdW-DF2": 1.95, "HSE06+D3(BJ)": 0.65}, "binding against two clusters, of 3 and 3 atoms": {"r²SCAN+rVV10": 1.97, "PBEsol": 1.82, "rev-vdW-DF2": 1.58}}, "agreement_on_the_sign": {"heaped less flat, for the whole cluster (positive if flat is lower)": "too close to tell, as a value is within 0.05 eV of zero", "binding per atom, against lone adatoms": "all 2 methods agree"}, "reacted_over_the_lowest_intact_in_r²SCAN+rVV10_eV": -0.63, "structures_in_r²SCAN+rVV10": {"surface_cell_ang": [[12.9, 0.0], [0.0, 10.39]], "flat": {"shape": "three-dimensional", "raised_atoms": 0, "distances_between_neighbours_ang": [2.22, 2.27, 2.31, 2.36, 2.36, 2.42, 2.47, 2.48, 2.52], "each_atom's_nearest_in_the_slab_ang": ["O 1.94", "O 1.91", "O 1.89", "Zn 2.53", "Zn 2.74, Zn 3.10", "O 1.88"], "heights_over_the_clean_slab's_highest_atom_but_H_ang": [1.61, 1.85, 1.54, 2.59, 2.56, 1.84], "largest_move_of_a_slab_atom_but_H_ang": 0.57, "bader_charge_e": 1.42, "atoms'_Hirshfeld_moments_muB": [3.1, 3.3, 3.2, 3.1, 3.0, 3.4], "moment_of_the_cell_muB": 20.0, "highest_filled_and_lowest_empty_level_on_the_mesh_from_the_vacuum_eV": [-3.79, -3.67], "binding_within_the_cluster_lifted_off_and_frozen_eV": 11.55, "binding_of_that_frozen_cluster_to_the_slab_eV": 8.62, "distance_to_its_periodic_image_ang": 6.3, "atoms_from_its_middle_ang": ["Fe 0.76 -1.97 -0.39", "Fe 0.87 1.99 -0.14", "Fe -1.55 -1.99 -0.46", "Fe 1.76 -0.08 0.59", "Fe -0.45 -0.03 0.57", "Fe -1.40 2.08 -0.16"], "nearest_slab_atoms_ang": ["O -1.85 2.17 -1.98", "O -1.87 -3.07 -1.98", "O 1.37 2.22 -1.97", "O 1.35 -3.03 -1.91", "Zn 1.41 0.15 -1.90", "Zn -1.75 0.12 -1.84", "Zn -0.25 -2.30 -2.96", "Zn -0.24 2.74 -2.94", "Zn -3.53 -2.35 -2.88", "O -0.18 -0.36 -3.01", "Zn 3.02 -2.37 -2.83"]}, "heaped": {"shape": "three-dimensional", "raised_atoms": 1, "distances_between_neighbours_ang": [2.24, 2.26, 2.34, 2.35, 2.37, 2.38, 2.46, 2.49, 2.51, 2.66, 2.88], "each_atom's_nearest_in_the_slab_ang": ["O 4.02", "O 1.95", "O 1.93", "Zn 2.55", "O 1.98, O 1.99", "Zn 2.64"], "heights_over_the_clean_slab's_highest_atom_but_H_ang": [3.66, 1.59, 1.69, 2.66, 1.34, 2.81], "largest_move_of_a_slab_atom_but_H_ang": 0.6, "bader_charge_e": 1.36, "atoms'_Hirshfeld_moments_muB": [3.3, 3.0, 3.2, 3.1, 3.3, 3.2], "moment_of_the_cell_muB": 20.0, "highest_filled_and_lowest_empty_level_on_the_mesh_from_the_vacuum_eV": [-3.88, -3.73], "binding_within_the_cluster_lifted_off_and_frozen_eV": 12.78, "binding_of_that_frozen_cluster_to_the_slab_eV": 7.43, "distance_to_its_periodic_image_ang": 6.5, "atoms_from_its_middle_ang": ["Fe 0.08 -1.26 1.37", "Fe 0.99 -1.21 -0.70", "Fe -1.37 -1.46 -0.60", "Fe -0.95 0.63 0.37", "Fe -0.05 2.54 -0.95", "Fe 1.29 0.76 0.51"], "nearest_slab_atoms_ang": ["O -1.68 -2.38 -2.27", "O 1.52 -2.29 -2.23", "O -1.51 2.93 -2.23", "O 1.42 2.92 -2.24", "Zn -1.61 0.83 -2.09", "Zn 1.53 0.88 -2.12", "Zn -0.04 3.49 -3.41", "Zn -0.09 -1.60 -3.25", "O -0.05 0.32 -3.30", "Zn -3.33 -1.65 -3.16", "Zn 3.19 -1.64 -3.13"]}, "reacted": {"shape": "three-dimensional", "distances_between_neighbours_ang": [2.24, 2.28, 2.29, 2.32, 2.35, 2.38, 2.44, 2.46, 2.51, 2.52, 2.53, 2.69], "each_atom's_nearest_in_the_slab_ang": ["Zn 2.49", "O 1.89", "O 4.08", "O 1.93, O 1.97", "Zn 2.50, Zn 2.54", "O 1.94"], "heights_over_the_clean_slab's_highest_atom_but_H_ang": [2.54, 1.51, 3.56, 0.14, 2.2, 1.6], "slab_bonds_parted": {"O–Zn": 2}, "largest_move_of_a_slab_atom_but_H_ang": 2.36, "bader_charge_e": 1.54, "atoms'_Hirshfeld_moments_muB": [3.0, 2.8, 3.1, 3.2, 2.7, 3.1], "moment_of_the_cell_muB": 18.0, "highest_filled_and_lowest_empty_level_on_the_mesh_from_the_vacuum_eV": [-3.83, -3.61], "distance_to_its_periodic_image_ang": 8.2, "atoms_from_its_middle_ang": ["Fe -1.49 0.74 0.61", "Fe -0.56 -1.16 -0.42", "Fe 0.32 -0.69 1.64", "Fe -0.75 0.85 -1.78", "Fe 0.70 1.11 0.28", "Fe 1.79 -0.84 -0.33"], "nearest_slab_atoms_ang": ["O -0.90 -2.22 -1.94", "O 0.72 0.62 -3.00", "O 2.34 -1.92 -1.84", "O -2.39 0.66 -2.86", "Zn -0.88 2.94 -0.37", "Zn 2.25 1.34 -1.72", "Zn 0.70 -1.34 -2.88", "Zn -2.50 -1.34 -2.78", "Zn 3.98 -1.21 -2.76", "Zn -4.03 1.43 -2.22", "Zn 0.73 1.37 -4.77"]}}, "states_in_HSE06+D3(BJ)": {"flat": {"moment_of_the_cell_muB": 20.0, "highest_filled_and_lowest_empty_level_on_the_mesh_from_the_vacuum_eV": [-3.53, -3.28]}, "heaped": {"moment_of_the_cell_muB": 20.0, "highest_filled_and_lowest_empty_level_on_the_mesh_from_the_vacuum_eV": [-3.82, -3.49]}, "clean slab": {"band_edges_from_the_vacuum_on_a_2x2_mesh_through_Gamma_eV": [-6.7, -4.17]}, "D3's_part_of_heaped_less_flat_which_can_jump_with_coordination_eV": 0.44}, "lone_adatom": {"binding_against_the_free_atom_eV": {"r²SCAN+rVV10": 2.63, "PBEsol": 3.02, "rev-vdW-DF2": 2.63, "HSE06+D3(BJ)": 2.25}, "in_r²SCAN+rVV10": {"each_atom's_nearest_in_the_slab_ang": ["O 1.88"], "heights_over_the_clean_slab's_highest_atom_but_H_ang": [1.52], "largest_move_of_a_slab_atom_but_H_ang": 0.51, "bader_charge_e": 0.46, "atoms'_Hirshfeld_moments_muB": [3.8], "moment_of_the_cell_muB": 4.0, "highest_filled_and_lowest_empty_level_on_the_mesh_from_the_vacuum_eV": [-4.9, -3.94]}}, "free_atom's_unpaired_electrons": {"r²SCAN+rVV10": 4.0, "PBEsol": 4.0, "rev-vdW-DF2": 4.0, "HSE06+D3(BJ)": 4.0}, "bulk_metal_cohesive_energy_eV": {"r²SCAN+rVV10": 4.88, "PBEsol": 5.66, "rev-vdW-DF2": 5.03}, "clean_slab_in_r²SCAN+rVV10": {"band_edges_from_the_vacuum_on_a_2x2_mesh_through_Gamma_eV": [-5.91, -4.65]}, "other_runs": "Those of the lone adatom, the clean slab and the other references are in this pair's record of two atoms, and each smaller cluster's in its own.", "notes_on_the_results": {"doubts": ["The lone adatom is only metastable. A separate search found one that stretches or opens a bond of the surface, and is more strongly bound by 0.80 eV in r²SCAN+rVV10 (23% of its binding).", "With 6 Fe a learned potential gave a lower structure that came too near its periodic image, such as an endless chain, so a larger cell may hold a lower and longer shape.", "With 2, 3 and 6 Fe a reacted structure lies lower in r²SCAN+rVV10, so the intact ones that the energies use are only metastable.", "The program questioned the state or energy of the flat cluster in HSE06+D3(BJ) (dispersion_reference_change, gap_may_close) and the heaped cluster in HSE06+D3(BJ) (dispersion_reference_change)."]}, "run_times": ["relaxations with a learned potential, and not DFT, 5 runs (134 atoms): 1 to 28 s each on one shared H100.", "search for a cluster's structures on the learned potential PET-MAD-S v1.6.0 (134 atoms): 1,073 s on 8 vCPUs (AMD EPYC).", "search for a cluster's structures on the learned potential PET-OMat-S v1.0.0 (134 atoms): 1,044 s on 8 vCPUs (AMD EPYC).", "r²SCAN+rVV10 points of a first look at a cluster, in the DFT code, 11 runs (134 atoms): 13 to 20 s each on one H100.", "r²SCAN+rVV10 points of a first look at a cluster (first steps chosen on PET-MAD-S v1.6.0, corrected to them), in the DFT code, 7 runs (134 atoms): 23 to 29 s each on one H100.", "r²SCAN+rVV10 points of a first look at a cluster (first steps chosen on PET-OMat-S v1.0.0, corrected to them), in the DFT code, 7 runs (134 atoms): 23 to 35 s each on one H100.", "r²SCAN+rVV10 points that relax a cluster, in the DFT code, 5 runs (134 atoms): 12 to 19 s each on one H100.", "r²SCAN+rVV10 points that relax a cluster (first steps chosen on PET-OMat-S v1.0.0, corrected to them), in the DFT code, 2 runs (134 atoms): 35 to 54 s each on one H100.", "r²SCAN+rVV10 points that relax a cluster (first steps chosen on PET-MAD-S v1.6.0, corrected to them), in the DFT code, 2 runs (134 atoms): 33 to 34 s each on one H100.", "r²SCAN+rVV10 points that relax a cluster, with the search for lower states, in the DFT code, 4 runs (134 atoms): 64 to 84 s each on one H100.", "PBEsol points that relax a cluster, with the search for lower states, in the DFT code, 2 runs (134 atoms): 42 to 58 s each on one H100.", "rev-vdW-DF2 points that relax a cluster, with the search for lower states, in the DFT code, 2 runs (134 atoms): 42 to 49 s each on one H100.", "HSE06+D3(BJ) single point of a cluster on its slab, with the search for lower states, in the DFT code, 2 runs (134 atoms): 387 to 462 s each on one H100.", "r²SCAN+rVV10 single points of a cluster lifted off its slab, with the search for lower states, in the DFT code, 2 runs (6 atoms): 27 to 44 s each on one H100."]}